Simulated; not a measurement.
{"series": "The (100) films of NiAl (CsCl type) with both faces ending in Al, with Cl on the upper face", "what_changes": "the thickness", "about": "These values are gathered from the members' own records, and the series may have further members that aren't given here. A pair of members is compared in the methods that have both. The methods disagree on it if two put it in opposite orders, each by more than any stated margin, and it's otherwise too close to tell if one is within that margin. Signs are counted likewise. A percentage is null where the mean size is within the margin. Agreement between methods doesn't show that they're right.", "quantities": [{"quantity": "the ballistic conductance per area along [010], in 1/(fΩ m²)", "methods_and_checks": ["Plane-wave DFT in VASP, for perfect, free-standing cuts through the crystal, relaxed in r²SCAN, and scaled to each other method's lattice. The cover has one atom in every 2 repeats of the bare film, or 6.1 per nm². It's perfectly ordered, so it changes the bands but scatters nothing. Its atoms lie 4.0 Å apart, in rows that are 4.0 Å apart and run at 45° to [010] and 0° to [011]. Sizes are nominal. The ballistic conductance counts the open channels at 300 K, and isn't a resistivity. It hasn't been checked against measurements."], "members": [{"member": "0.72 nm, of Al6Ni4Cl", "note": "Of the bare film. It has moments in r²SCAN, unlike the bulk in these runs. r²SCAN tends to overestimate a metal's moments, so they may be too large or spurious. Of the bare film. Only r²SCAN's values are of a state with spin, as the other methods' final runs have none, which is part of their spread. Of the bare film. Of the bare film. In r²SCAN its moments gain under 5 meV, and weren't checked on denser k-points, so the state with no spin may be as low. Of the bare film. In r²SCAN two starts ended in different states of the spins. ", "r²SCAN": 0.756, "PBEsol": 0.807, "RPBE": 0.809}, {"member": "1.29 nm, of Al10Ni8Cl", "r²SCAN": 0.878, "PBEsol": 0.894, "RPBE": 0.872}], "agreement": {"margin": 0.03, "all methods": {"on_each_member's_sign": {"agree": 2, "disagree": 0}, "on_each_pair's_order": {"agree": 1, "disagree": 0}}, "PBEsol against r²SCAN": {"on_each_member's_sign": {"agree": 2, "disagree": 0}, "on_each_pair's_order": {"agree": 1, "disagree": 0}, "mean_difference": 0.0335, "mean_absolute_difference_as_percent_of_the_mean_size": 4.1, "mean_absolute_difference_in_changes_between_members_as_percent_of_their_mean_size": 28.7}, "RPBE against r²SCAN": {"on_each_member's_sign": {"agree": 2, "disagree": 0}, "on_each_pair's_order": {"agree": 1, "disagree": 0}, "mean_difference": 0.0235, "mean_absolute_difference_as_percent_of_the_mean_size": 3.6, "mean_absolute_difference_in_changes_between_members_as_percent_of_their_mean_size": 48.4}}}, {"quantity": "the ballistic conductance per area along [011], in 1/(fΩ m²)", "methods_and_checks": ["Plane-wave DFT in VASP, for perfect, free-standing cuts through the crystal, relaxed in r²SCAN, and scaled to each other method's lattice. The cover has one atom in every 2 repeats of the bare film, or 6.1 per nm². It's perfectly ordered, so it changes the bands but scatters nothing. Its atoms lie 4.0 Å apart, in rows that are 4.0 Å apart and run at 45° to [010] and 0° to [011]. Sizes are nominal. The ballistic conductance counts the open channels at 300 K, and isn't a resistivity. It hasn't been checked against measurements."], "members": [{"member": "0.72 nm, of Al6Ni4Cl", "note": "Of the bare film. It has moments in r²SCAN, unlike the bulk in these runs. r²SCAN tends to overestimate a metal's moments, so they may be too large or spurious. Of the bare film. Only r²SCAN's values are of a state with spin, as the other methods' final runs have none, which is part of their spread. Of the bare film. Of the bare film. In r²SCAN its moments gain under 5 meV, and weren't checked on denser k-points, so the state with no spin may be as low. Of the bare film. In r²SCAN two starts ended in different states of the spins. ", "r²SCAN": 0.797, "PBEsol": 0.846, "RPBE": 0.844}, {"member": "1.29 nm, of Al10Ni8Cl", "r²SCAN": 0.914, "PBEsol": 0.931, "RPBE": 0.908}], "agreement": {"margin": 0.03, "all methods": {"on_each_member's_sign": {"agree": 2, "disagree": 0}, "on_each_pair's_order": {"agree": 1, "disagree": 0}}, "PBEsol against r²SCAN": {"on_each_member's_sign": {"agree": 2, "disagree": 0}, "on_each_pair's_order": {"agree": 1, "disagree": 0}, "mean_difference": 0.033, "mean_absolute_difference_as_percent_of_the_mean_size": 3.9, "mean_absolute_difference_in_changes_between_members_as_percent_of_their_mean_size": 27.4}, "RPBE against r²SCAN": {"on_each_member's_sign": {"agree": 2, "disagree": 0}, "on_each_pair's_order": {"agree": 1, "disagree": 0}, "mean_difference": 0.0205, "mean_absolute_difference_as_percent_of_the_mean_size": 3.1, "mean_absolute_difference_in_changes_between_members_as_percent_of_their_mean_size": 45.3}}}, {"quantity": "the adsorption energy over half a molecule, in eV", "methods_and_checks": ["Plane-wave DFT in VASP, for perfect, free-standing cuts through the crystal, relaxed in r²SCAN, and scaled to each other method's lattice. The cover has one atom in every 2 repeats of the bare film, or 6.1 per nm². It's perfectly ordered, so it changes the bands but scatters nothing. Its atoms lie 4.0 Å apart, in rows that are 4.0 Å apart and run at 45° to [010] and 0° to [011]. Sizes are nominal. The ballistic conductance counts the open channels at 300 K, and isn't a resistivity. It hasn't been checked against measurements."], "members": [{"member": "0.72 nm, of Al6Ni4Cl", "note": "Of the bare film. It has moments in r²SCAN, unlike the bulk in these runs. r²SCAN tends to overestimate a metal's moments, so they may be too large or spurious. Of the bare film. Only r²SCAN's values are of a state with spin, as the other methods' final runs have none, which is part of their spread. Of the bare film. Of the bare film. In r²SCAN its moments gain under 5 meV, and weren't checked on denser k-points, so the state with no spin may be as low. Of the bare film. In r²SCAN two starts ended in different states of the spins. ", "r²SCAN": -2.93, "PBEsol": -2.68, "RPBE": -2.54}, {"member": "1.29 nm, of Al10Ni8Cl", "r²SCAN": -2.84, "PBEsol": -2.69, "RPBE": -2.44}], "agreement": {"margin": 0.03, "all methods": {"on_each_member's_sign": {"agree": 2, "disagree": 0}, "on_each_pair's_order": {"agree": 0, "disagree": 0, "too_close_to_tell": 1}}, "PBEsol against r²SCAN": {"on_each_member's_sign": {"agree": 2, "disagree": 0}, "on_each_pair's_order": {"agree": 0, "disagree": 0, "too_close_to_tell": 1}, "mean_difference": 0.2, "mean_absolute_difference_as_percent_of_the_mean_size": 6.9, "mean_absolute_difference_in_changes_between_members_as_percent_of_their_mean_size": 111.1}, "RPBE against r²SCAN": {"on_each_member's_sign": {"agree": 2, "disagree": 0}, "on_each_pair's_order": {"agree": 1, "disagree": 0}, "mean_difference": 0.395, "mean_absolute_difference_as_percent_of_the_mean_size": 13.7, "mean_absolute_difference_in_changes_between_members_as_percent_of_their_mean_size": 11.1}}}]}